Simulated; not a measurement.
{"material": "P6/mmm TaB₂(10-11) on C2/m Gd₃BiO₃(001)", "family": "metals on semiconductors and insulators", "design": {"substrate": "Gd3BiO3", "film": "TaB2", "fit": 1}, "method": "One abrupt interface between two stoichiometric slabs in vacuum, at 0 K, with the film strained to the substrate. Indices are on the axes of each space group's standard setting. Each crystal was relaxed beforehand in r²SCAN+rVV10 in VASP. The learned potential PET-MAD ranked its faces and endings, and with D3 chose the arrangement, and but for magnetic metals and some other magnets set the film's thinning and inner displacements and each slab's far face, which DFT holds as they are. r²SCAN+rVV10 in our DFT code (PAW, 480 eV, dipole correction) relaxed up to 6 Å on each side of the interface, and the same atoms of each slab alone, for up to three pairs of endings. The values are those of the pair with the highest work of separation less the cost of its two cuts, which is the potential's less what the bare slabs gain in DFT. Band edges are those of the unstrained bulk crystals in HSE06, plus any spin–orbit shift from r²SCAN in VASP, lined up by the atoms' potentials in each slab's middle, and followed to the interface along any field there.", "check_against_measurements": {"summary": "The barriers were compared with published measurements on 249 pairs, whatever face was measured and with a pair's two barriers related by its measured gap, and were 0.45 eV off for electrons and 0.53 for holes (root mean square), with the largest misses on wide gaps. Their differences between two substrates under one metal beat predicting none, though for electrons only narrowly without the gaps of over 5 eV, but those between two metals on one substrate didn't: they were 0.44 eV off against 0.38, though 70% of those measured at 0.2 eV or more had the right sign. The works were compared with those of 62 pairs, mostly from liquid drops on ceramics or glass and then raised by 28% (the median by which the solid metals' calculated surface energies exceed their liquids' measured surface tensions), and were 0.76 J/m² too high on average, most of all on nitrides, SiC and diamond, and their differences were worse than predicting none (1.04 against 0.54 J/m²). The dipole is unchecked. Where two metals' barriers were calculated to differ by 0.65 eV or more, the measured difference was typically a third of that, so a ranking of metals is the calculation's, and may not hold in real contacts. The 25 electron barriers that were calculated at 0.6 eV or less, with 1.5 eV or more for holes, were 0.5 eV too low on average. About a fifth of the library was added after this comparison: most of its magnets, ordered alloys and semimetals, every crystal of over 24 atoms, and those with Pr, Nd or a noble gas. Eleven electron barriers with those metals, seven of them Cr's, were then 0.77 eV off, or 0.43 without Cr on BN, which was 2.2 eV too low. Three more were stopped unfinished.", "properties": {"electron barrier": {"bar": "missed, with an error in a change of substrate of 0.63 eV, against a bar of 0.40 and 1.31 for predicting no change", "least_change_taken_as_resolved": "0.65 eV"}, "hole barrier": {"bar": "missed, with an error in a change of substrate of 0.80 eV, against a bar of 0.40 and 1.71 for predicting no change", "least_change_taken_as_resolved": "0.8 eV"}}, "failed": {"a barrier's change between two metals on one substrate": "an error of 0.44 eV, against a bar of 0.40 and 0.38 for predicting no change", "work of separation": "an error in a change of 1.04 J/m², against a bar of 0.45 and 0.54 for predicting no change"}}, "known_limit": "Against measurements of liquid metals on crystals with a gap, this method's works of separation did worse than predicting no change. They are those of ideal, clean faces, and can be many times the measured ones, above all on diamond, SiC and nitrides. Where our DFT code holds a lanthanide's 4f shell in the core, it uses pslibrary's PAW files with an added f projector. That projector was set by agreement with VASP, so a repeat in VASP isn't wholly independent.", "warnings": ["Spin–orbit coupling may close or invert Gd₃BiO₃'s gap, which these edges don't allow for, so they may be out by a few tenths of an eV.", "The 4f electrons of Gd are held in the core, as for a trivalent atom, by pslibrary's PAW files with an added f projector that was set by agreement with VASP.", "Nothing tests how far the two crystals would react in time, or whether this interface could be grown. Other faces, endings or oxygen contents can give very different values."], "caution": "Some of these results are doubtful; see the notes after them.", "substrate": {"formula": "Gd3BiO3", "space_group": "C2/m", "lattice_lengths_A": [13.196, 3.935, 11.794], "face": "(001)", "cells_in_the_ending": 1, "outer_planes_before_relaxing": "Gd, O at 0.3 Å, Bi at 1.2 Å, GdO at 2.5 Å", "on_the_relaxed_bare_face": "each element's outermost atom lies at a depth of 0.0 Å for O, 0.1 Å for Gd and 0.9 Å for Bi", "hse06_gap_eV": 0.62, "r2scan_rvv10_gap_without_spin_orbit_coupling_eV": 0.48, "spin_orbit_coupling_included": true, "bare_ionisation_energy_eV": 2.03, "bare_electron_affinity_eV": 1.41}, "film": {"formula": "TaB2", "space_group": "P6/mmm", "lattice_lengths_A": [3.082, 3.082, 3.31], "face": "(10-11)", "cells_in_the_ending": 1, "outer_planes_before_relaxing": "B, Ta at 0.3 Å, B at 0.7 Å, B at 2.1 Å", "on_the_relaxed_bare_face": "each element's outermost atom lies at a depth of 0.0 Å for B and 0.4 Å for Ta", "note": "The lattice lengths are the unstrained crystal's, and the bare levels the strained film's.", "bare_work_function_eV": 4.47}, "fit": "6 cells of TaB₂(10-11) on 3 of Gd₃BiO₃(001), with [1-543] along [1-30], in 77.9 Å² and 234 atoms; the film is strained by +2.2% and −3.1% in the plane and −0.1% along its normal", "values": {"electron_barrier_eV": 0.84, "hole_barrier_eV": -0.22, "work_of_separation_J_per_m2": 1.23, "shortest_distance_across_A": 2.5, "interface_dipole_eV": 2.23}, "standard_errors": {"electron_barrier_eV": 0.22, "hole_barrier_eV": 0.22, "interface_dipole_eV": 0.22}, "definitions": {"electron_barrier_eV": "The substrate's conduction edge less the Fermi level.", "hole_barrier_eV": "The Fermi level less the substrate's valence edge.", "work_of_separation_J_per_m2": "The energy to part the interface into two relaxed slabs, with the film still strained.", "shortest_distance_across_A": "The shortest distance between an atom of the substrate and one of the film.", "interface_dipole_eV": "How far joining raises the film's levels against the substrate's, from where a common vacuum level puts them.", "standard_errors": "Rough allowances for tied endings, a field in a slab, charge in r²SCAN's bands or a semimetal's gap on the k-mesh. They aren't statistical, and leave out the method's own error."}, "search": ["the learned potential PET-MAD, with D3's dispersion, relaxed 32 placings, and has a work of separation of 1.43 J/m² for this one", "Gd₃BiO₃ ends, before relaxing and in one cell of its face, in Gd, O at 0.3 Å, Bi at 1.2 Å, GdO at 2.5 Å", "TaB₂ ends, before relaxing and in one cell of its face, in B, Ta at 0.3 Å, B at 0.7 Å, B at 2.1 Å", "the potential has no spin, and was given Y in place of Gd"], "other_endings": [], "bonding": "shortest distance across 2.50 Å (Ta–O, the film's atom first); contacts within 1.17 times their covalent radii and 0.7 Å of both atoms' shortest: Ta–O 2.6 per nm² at 2.50–2.53 Å, B–Gd 9.0 per nm² at 2.61–3.07 Å, Ta–Gd 2.6 per nm² at 2.96–3.15 Å, Ta–Bi 1.3 per nm² at 3.51 Å", "structure": {"cell_A": [[5.902, 6.598, 0.0], [-5.902, 6.598, 0.0], [0.0, 0.0, 56.0]], "symbols": "Gd O Bi Gd O Gd O O Gd O Gd Bi O Gd Gd O Bi Gd O Gd O O Gd O Gd Bi O Gd Gd O Bi Gd O Gd O O Gd O Gd Bi O Gd Gd O Bi Gd O Gd O O Gd O Gd Bi O Gd Gd O Bi Gd O Gd O O Gd O Gd Bi O Gd Gd O Bi Gd O Gd O O Gd O Gd Bi O Gd Gd O Bi Gd O Gd O O Gd O Gd Bi O Gd Gd O Bi Gd O Gd O O Gd O Gd Bi O Gd Gd O Bi Gd O Gd O O Gd O Gd Bi O Gd B Ta B B Ta B B Ta B B Ta B B Ta B B Ta B B Ta B B Ta B B Ta B B Ta B B Ta B B Ta B B Ta B B Ta B B Ta B B Ta B B Ta B B Ta B B Ta B B Ta B B Ta B B Ta B B Ta B B Ta B B Ta B B Ta B B Ta B B Ta B B Ta B B Ta B B Ta B B Ta B B Ta B B Ta B B Ta B B Ta B", "substrate_atoms": 126, "positions_from_the_learned_potential_A": [[1.97, 7.63, 6.9], [0.0, 8.55, 6.87], [-3.93, 5.16, 7.63], [0.0, 9.55, 8.84], [1.97, 8.33, 9.06], [-0.0, 12.91, 10.11], [-0.0, 10.63, 10.88], [-3.94, 6.43, 11.22], [1.97, 10.76, 12.05], [1.97, 8.77, 13.06], [0.0, 7.64, 13.16], [0.0, 11.89, 14.35], [0.0, 8.31, 15.27], [1.97, 9.39, 15.6], [-0.0, 6.67, 16.84], [1.97, 7.74, 17.16], [-0.0, 10.76, 18.08], [1.97, 8.41, 19.28], [0.0, 7.28, 19.37], [-3.93, 5.3, 20.39], [1.97, 9.6, 21.27], [-0.0, 12.1, 21.52], [-0.0, 9.8, 22.4], [-0.0, 7.82, 23.41], [1.97, 6.69, 23.51], [1.97, 10.94, 24.7], [1.97, 7.36, 25.63], [0.0, 8.43, 25.95], [-0.0, 12.31, 27.19], [-0.0, 6.79, 27.52], [1.97, 9.81, 28.44], [0.0, 7.46, 29.63], [0.0, 12.93, 29.73], [0.0, 10.94, 30.74], [-0.02, 8.7, 31.58], [-3.9, 4.43, 31.91], [1.95, 8.82, 32.67], [1.83, 6.8, 33.57], [-3.86, 5.54, 33.91], [-0.06, 10.11, 35.18], [-3.76, 6.15, 36.02], [1.93, 7.42, 35.89], [-1.97, 7.63, 6.9], [-3.93, 8.55, 6.87], [3.94, 5.16, 7.63], [1.97, 2.95, 8.84], [-1.97, 8.33, 9.06], [1.96, 6.31, 10.11], [1.97, 4.03, 10.88], [3.93, 6.43, 11.22], [-1.97, 10.76, 12.05], [-1.97, 8.77, 13.06], [-3.93, 7.64, 13.16], [1.97, 5.29, 14.35], [-3.93, 8.31, 15.27], [-1.97, 9.39, 15.6], [-3.93, 6.67, 16.84], [-1.97, 7.74, 17.16], [1.97, 4.17, 18.08], [-1.97, 8.41, 19.28], [-3.93, 7.28, 19.37], [3.93, 5.3, 20.39], [-1.97, 9.6, 21.27], [1.97, 5.5, 21.52], [1.97, 3.21, 22.4], [-3.93, 7.82, 23.41], [-1.97, 6.69, 23.51], [-1.97, 10.94, 24.7], [-1.97, 7.36, 25.63], [-3.93, 8.43, 25.95], [1.97, 5.71, 27.19], [-3.93, 6.79, 27.52], [-1.97, 9.81, 28.44], [-3.93, 7.46, 29.63], [1.97, 6.33, 29.73], [1.97, 4.35, 30.74], [-3.92, 8.71, 31.58], [3.93, 4.45, 31.8], [-1.98, 8.84, 32.69], [-2.02, 6.82, 33.64], [3.93, 5.74, 33.65], [1.95, 3.49, 35.19], [3.86, 6.53, 35.53], [-2.17, 7.65, 36.04], [0.0, 1.03, 6.9], [3.94, 8.55, 6.87], [0.0, 5.16, 7.63], [-1.97, 2.95, 8.84], [0.0, 1.73, 9.06], [-1.97, 6.31, 10.11], [-1.97, 4.03, 10.88], [-0.0, 6.43, 11.22], [-0.0, 4.16, 12.05], [-0.0, 2.18, 13.06], [3.93, 7.64, 13.16], [-1.97, 5.29, 14.35], [3.93, 8.31, 15.27], [0.0, 2.79, 15.6], [3.93, 6.67, 16.84], [-0.0, 1.14, 17.16], [-1.97, 4.17, 18.08], [0.0, 1.82, 19.28], [3.93, 7.28, 19.37], [0.0, 5.3, 20.39], [0.0, 3.0, 21.27], [-1.97, 5.5, 21.52], [-1.97, 3.21, 22.4], [3.93, 7.82, 23.41], [0.0, 0.09, 23.51], [0.0, 4.34, 24.7], [0.0, 0.76, 25.63], [3.93, 8.43, 25.95], [-1.97, 5.71, 27.19], [3.93, 6.79, 27.52], [-0.0, 3.21, 28.44], [3.93, 7.46, 29.63], [-1.97, 6.33, 29.73], [-1.97, 4.35, 30.74], [3.95, 8.62, 31.62], [-0.02, 4.48, 31.94], [0.03, 2.2, 32.73], [-5.76, 6.74, 33.58], [-0.12, 5.68, 33.95], [-1.68, 3.25, 35.3], [-0.18, 6.69, 35.97], [0.03, 0.45, 36.04], [1.88, 9.53, 49.13], [1.03, 7.36, 48.7], [0.18, 9.58, 48.89], [-0.2, 10.57, 47.07], [1.91, 9.47, 46.72], [1.06, 11.66, 46.4], [0.66, 8.3, 45.01], [-0.17, 10.49, 44.67], [1.94, 9.37, 44.32], [1.55, 10.38, 42.94], [0.71, 8.17, 42.6], [-0.13, 10.34, 42.24], [2.43, 8.09, 40.92], [1.59, 10.27, 40.54], [0.72, 8.07, 40.2], [0.38, 9.06, 38.62], [2.49, 7.99, 38.7], [1.64, 10.13, 38.13], [-4.02, 7.33, 49.13], [1.03, 11.76, 48.7], [0.18, 0.78, 48.89], [-0.2, 1.77, 47.07], [-4.0, 7.28, 46.72], [1.06, 2.87, 46.4], [-5.24, 6.1, 45.01], [-0.17, 1.69, 44.67], [-3.96, 7.17, 44.32], [-4.35, 8.18, 42.94], [-5.19, 5.97, 42.59], [-0.12, 1.55, 42.25], [-3.47, 5.88, 40.83], [-4.31, 8.07, 40.5], [-5.15, 5.85, 40.16], [-5.55, 6.88, 38.69], [-3.48, 5.77, 38.4], [-4.31, 8.01, 38.16], [-1.07, 8.43, 49.13], [-1.92, 6.26, 48.7], [-2.77, 8.48, 48.89], [-3.15, 9.47, 47.07], [-1.04, 8.38, 46.72], [-1.89, 10.56, 46.4], [-2.29, 7.2, 45.01], [-3.12, 9.39, 44.67], [-1.01, 8.27, 44.32], [-1.4, 9.28, 42.94], [-2.24, 7.07, 42.58], [-3.08, 9.25, 42.23], [-0.53, 6.98, 40.86], [-1.38, 9.15, 40.51], [-2.21, 6.95, 40.13], [-2.58, 7.97, 38.65], [-0.44, 6.85, 38.46], [-1.31, 9.07, 38.14], [4.83, 6.24, 49.13], [-1.92, 10.66, 48.7], [3.13, 6.28, 48.89], [2.75, 7.27, 47.07], [4.86, 6.18, 46.72], [4.02, 8.36, 46.4], [3.62, 5.0, 45.01], [2.78, 7.19, 44.67], [4.89, 6.07, 44.32], [4.5, 7.08, 42.94], [3.66, 4.86, 42.59], [2.83, 7.05, 42.26], [-0.52, 11.37, 40.85], [4.57, 6.97, 40.56], [3.7, 4.76, 40.16], [3.33, 5.76, 38.61], [-0.47, 11.25, 38.51], [4.55, 6.9, 38.22], [-1.07, 4.04, 49.13], [3.98, 8.46, 48.7], [-2.77, 4.08, 48.89], [-3.15, 5.07, 47.07], [-1.04, 3.98, 46.72], [-1.89, 6.16, 46.4], [-2.29, 2.81, 45.01], [-3.12, 4.99, 44.67], [-1.01, 3.88, 44.32], [-1.4, 4.88, 42.94], [-2.23, 2.67, 42.61], [-3.07, 4.85, 42.24], [-0.51, 2.6, 40.87], [-1.36, 4.78, 40.52], [-2.19, 2.6, 40.23], [-2.6, 3.59, 38.64], [-0.53, 2.49, 38.54], [-1.33, 4.67, 38.13], [1.88, 5.14, 49.13], [1.03, 2.96, 48.7], [0.18, 5.18, 48.89], [-0.2, 6.17, 47.07], [1.91, 5.08, 46.72], [1.06, 7.26, 46.4], [0.66, 3.91, 45.01], [-0.17, 6.09, 44.67], [1.94, 4.97, 44.32], [1.55, 5.98, 42.94], [0.72, 3.77, 42.59], [-0.13, 5.95, 42.25], [2.43, 3.68, 40.83], [1.58, 5.87, 40.54], [0.75, 3.68, 40.15], [0.37, 4.66, 38.57], [2.48, 3.57, 38.47], [1.66, 5.79, 38.16]], "relaxed_positions_A": [[1.97, 7.63, 6.9], [0.0, 8.55, 6.87], [-3.93, 5.16, 7.63], [0.0, 9.55, 8.84], [1.97, 8.33, 9.06], [-0.0, 12.91, 10.11], [-0.0, 10.63, 10.88], [-3.94, 6.43, 11.22], [1.97, 10.76, 12.05], [1.97, 8.77, 13.06], [0.0, 7.64, 13.16], [0.0, 11.89, 14.35], [0.0, 8.31, 15.27], [1.97, 9.39, 15.6], [0.0, 6.67, 16.84], [1.97, 7.74, 17.16], [0.0, 10.76, 18.08], [1.97, 8.41, 19.28], [0.0, 7.28, 19.37], [-3.93, 5.3, 20.39], [1.97, 9.6, 21.27], [0.0, 12.1, 21.52], [0.0, 9.8, 22.4], [0.0, 7.82, 23.41], [1.97, 6.69, 23.51], [1.97, 10.94, 24.7], [1.97, 7.36, 25.63], [0.0, 8.43, 25.95], [0.0, 12.31, 27.19], [0.0, 6.79, 27.52], [1.97, 9.81, 28.44], [0.0, 7.46, 29.63], [0.0, 12.93, 29.73], [0.0, 10.94, 30.74], [-0.03, 8.69, 31.58], [-3.92, 4.51, 31.88], [1.95, 8.85, 32.69], [1.83, 6.83, 33.63], [-3.88, 5.64, 33.93], [-0.08, 10.11, 35.14], [-3.76, 6.17, 36.11], [1.93, 7.47, 36.0], [-1.97, 7.63, 6.9], [-3.93, 8.55, 6.87], [3.94, 5.16, 7.63], [1.97, 2.95, 8.84], [-1.97, 8.33, 9.06], [1.96, 6.31, 10.11], [1.97, 4.03, 10.88], [3.93, 6.43, 11.22], [-1.97, 10.76, 12.05], [-1.97, 8.77, 13.06], [-3.93, 7.64, 13.16], [1.97, 5.29, 14.35], [-3.93, 8.31, 15.27], [-1.97, 9.39, 15.6], [-3.93, 6.67, 16.84], [-1.97, 7.74, 17.16], [1.97, 4.17, 18.08], [-1.97, 8.41, 19.28], [-3.93, 7.28, 19.37], [3.93, 5.3, 20.39], [-1.97, 9.6, 21.27], [1.97, 5.5, 21.52], [1.97, 3.21, 22.4], [-3.93, 7.82, 23.41], [-1.97, 6.69, 23.51], [-1.97, 10.94, 24.7], [-1.97, 7.36, 25.63], [-3.93, 8.43, 25.95], [1.97, 5.71, 27.19], [-3.93, 6.79, 27.52], [-1.97, 9.81, 28.44], [-3.93, 7.46, 29.63], [1.97, 6.33, 29.73], [1.97, 4.35, 30.74], [-3.92, 8.69, 31.59], [3.92, 4.5, 31.8], [-1.98, 8.88, 32.74], [-2.0, 6.86, 33.71], [3.91, 5.83, 33.71], [1.91, 3.46, 35.21], [3.84, 6.46, 35.7], [-2.14, 7.68, 36.15], [0.0, 1.03, 6.9], [3.94, 8.55, 6.87], [0.0, 5.16, 7.63], [-1.97, 2.95, 8.84], [0.0, 1.73, 9.06], [-1.97, 6.31, 10.11], [-1.97, 4.03, 10.88], [-0.0, 6.43, 11.22], [0.0, 4.16, 12.05], [0.0, 2.18, 13.06], [3.93, 7.64, 13.16], [-1.97, 5.29, 14.35], [3.93, 8.31, 15.27], [0.0, 2.79, 15.6], [3.93, 6.67, 16.84], [0.0, 1.14, 17.16], [-1.97, 4.17, 18.08], [0.0, 1.82, 19.28], [3.93, 7.28, 19.37], [0.0, 5.3, 20.39], [0.0, 3.0, 21.27], [-1.97, 5.5, 21.52], [-1.97, 3.21, 22.4], [3.93, 7.82, 23.41], [0.0, 0.09, 23.51], [0.0, 4.34, 24.7], [0.0, 0.76, 25.63], [3.93, 8.43, 25.95], [-1.97, 5.71, 27.19], [3.93, 6.79, 27.52], [0.0, 3.21, 28.44], [3.93, 7.46, 29.63], [-1.97, 6.33, 29.73], [-1.97, 4.35, 30.74], [3.94, 8.61, 31.62], [-0.01, 4.54, 31.92], [0.02, 2.24, 32.75], [-5.81, 6.78, 33.63], [-0.1, 5.7, 34.01], [-1.91, 3.28, 35.11], [-0.16, 6.65, 36.12], [0.02, 0.48, 36.16], [1.95, 9.45, 49.32], [1.1, 7.28, 48.89], [0.25, 9.49, 49.09], [-0.13, 10.49, 47.27], [1.97, 9.39, 46.91], [1.13, 11.58, 46.59], [0.73, 8.22, 45.2], [-0.11, 10.4, 44.86], [2.01, 9.29, 44.52], [1.62, 10.3, 43.13], [0.77, 8.1, 42.79], [-0.06, 10.27, 42.41], [2.5, 8.02, 41.07], [1.65, 10.22, 40.71], [0.79, 8.01, 40.35], [0.43, 9.01, 38.68], [2.56, 7.99, 38.85], [1.68, 10.12, 38.27], [-3.95, 7.25, 49.32], [1.1, 11.68, 48.89], [0.25, 0.7, 49.09], [-0.13, 1.69, 47.27], [-3.93, 7.19, 46.91], [1.13, 2.78, 46.59], [-5.17, 6.02, 45.2], [-0.11, 1.61, 44.86], [-3.9, 7.09, 44.52], [-4.28, 8.1, 43.13], [-5.12, 5.89, 42.78], [-0.05, 1.48, 42.44], [-3.4, 5.8, 40.98], [-4.25, 8.02, 40.72], [-5.08, 5.79, 40.32], [-5.5, 6.84, 38.85], [-3.41, 5.7, 38.54], [-4.27, 7.97, 38.34], [-1.0, 8.35, 49.32], [-1.85, 6.18, 48.89], [-2.71, 8.39, 49.09], [-3.08, 9.39, 47.27], [-0.98, 8.29, 46.91], [-1.82, 10.48, 46.59], [-2.22, 7.12, 45.2], [-3.06, 9.3, 44.86], [-0.94, 8.19, 44.52], [-1.33, 9.2, 43.13], [-2.18, 6.99, 42.77], [-3.01, 9.17, 42.42], [-0.46, 6.92, 41.02], [-1.31, 9.1, 40.69], [-2.15, 6.89, 40.29], [-2.55, 7.92, 38.81], [-0.39, 6.81, 38.63], [-1.28, 9.03, 38.32], [4.9, 6.15, 49.32], [-1.85, 10.58, 48.89], [3.2, 6.2, 49.09], [2.82, 7.19, 47.27], [4.93, 6.09, 46.91], [4.08, 8.28, 46.59], [3.68, 4.92, 45.2], [2.85, 7.1, 44.86], [4.96, 5.99, 44.52], [4.57, 7.0, 43.13], [3.73, 4.79, 42.79], [2.88, 6.97, 42.44], [-0.46, 11.31, 41.03], [4.62, 6.91, 40.76], [3.76, 4.71, 40.34], [3.37, 5.73, 38.75], [-0.43, 11.21, 38.68], [4.62, 6.86, 38.41], [-1.0, 3.95, 49.32], [4.05, 8.38, 48.89], [-2.71, 4.0, 49.09], [-3.08, 4.99, 47.27], [-0.98, 3.89, 46.91], [-1.82, 6.08, 46.59], [-2.22, 2.72, 45.2], [-3.06, 4.9, 44.86], [-0.94, 3.79, 44.52], [-1.33, 4.8, 43.13], [-2.17, 2.59, 42.81], [-3.02, 4.78, 42.42], [-0.45, 2.53, 41.06], [-1.3, 4.73, 40.72], [-2.13, 2.52, 40.45], [-2.53, 3.5, 38.03], [-0.51, 2.47, 38.77], [-1.28, 4.63, 38.3], [1.95, 5.05, 49.32], [1.1, 2.88, 48.89], [0.25, 5.1, 49.09], [-0.13, 6.09, 47.27], [1.97, 4.99, 46.91], [1.13, 7.18, 46.59], [0.73, 3.82, 45.2], [-0.11, 6.0, 44.86], [2.01, 4.89, 44.52], [1.62, 5.9, 43.13], [0.79, 3.7, 42.79], [-0.07, 5.87, 42.42], [2.49, 3.62, 41.03], [1.65, 5.81, 40.73], [0.81, 3.63, 40.35], [0.42, 4.63, 38.66], [2.5, 3.55, 38.67], [1.71, 5.77, 38.35]], "largest_force_eV_per_A": 0.073}, "notes_on_the_results": {"warnings": ["Alone, the slab of Gd₃BiO₃ has states deep in its gap, as a face that isn't fully reconstructed does. Its bare levels, the dipole and the work may therefore be far from a real surface's, and so may the line-up where the crystals hardly bond.", "The Fermi level has reached r²SCAN's own valence band, whose carriers hold it back, so the barriers are less sure. The edges are read just behind the relaxed atoms.", "A negative barrier's size isn't reliable, since the edges were corrected after the charge had settled, and the k-mesh misses the band's extremum. It means that there is little or no barrier, and that the other is about the gap."]}, "run_times": ["structure search with the learned potential PET-MAD and D3 (234 atoms): 319 s on 16 vCPUs (AMD EPYC).", "r²SCAN+rVV10 potentials and edges of a bulk crystal in our DFT code (14 atoms): 13 s on 16 vCPUs (Intel Xeon).", "HSE06 band edges of a bulk crystal in our DFT code (14 atoms): 165 s on 16 vCPUs (Intel Xeon).", "r²SCAN+rVV10 relaxation of a slab in our DFT code, 4 runs (126 to 234 atoms): 1,832 to 8,059 s each on 16 vCPUs (Intel Xeon).", "r²SCAN+rVV10 single point of a slab in our DFT code (234 atoms): 3,491 s on 60 vCPUs (Intel Xeon).", "r²SCAN+rVV10 single point of a slab in our DFT code (126 atoms): 958 s on 16 vCPUs (AMD EPYC).", "r²SCAN+rVV10 relaxation of a slab in our DFT code (108 atoms): 91 s on 16 vCPUs (Intel Xeon).", "r²SCAN+rVV10 single point of a slab in our DFT code (108 atoms): 91 s on 16 vCPUs (Intel Xeon)."]}